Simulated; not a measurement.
{"material": "Fm-3m TaC(100) on R-3m RbLaSe₂(0001)", "family": "metals on semiconductors and insulators", "design": {"substrate": "RbLaSe2", "film": "TaC", "fit": 1}, "method": "One abrupt interface between two stoichiometric slabs in vacuum, at 0 K, with the film strained to the substrate. Indices are on the axes of each space group's standard setting. Each crystal was relaxed beforehand in r²SCAN+rVV10 in VASP. The learned potential PET-MAD ranked its faces and endings, and with D3 chose the arrangement, and but for magnetic metals and some other magnets set the film's thinning and inner displacements and each slab's far face, which DFT holds as they are. r²SCAN+rVV10 in our DFT code (PAW, 480 eV, dipole correction) relaxed up to 6 Å on each side of the interface, and the same atoms of each slab alone, for up to three pairs of endings. The values are those of the pair with the highest work of separation less the cost of its two cuts, which is the potential's less what the bare slabs gain in DFT. Band edges are those of the unstrained bulk crystals in HSE06, plus any spin–orbit shift from r²SCAN in VASP, lined up by the atoms' potentials in each slab's middle, and followed to the interface along any field there.", "check_against_measurements": {"summary": "The barriers were compared with published measurements on 249 pairs, whatever face was measured and with a pair's two barriers related by its measured gap, and were 0.45 eV off for electrons and 0.53 for holes (root mean square), with the largest misses on wide gaps. Their differences between two substrates under one metal beat predicting none, though for electrons only narrowly without the gaps of over 5 eV, but those between two metals on one substrate didn't: they were 0.44 eV off against 0.38, though 70% of those measured at 0.2 eV or more had the right sign. The works were compared with those of 62 pairs, mostly from liquid drops on ceramics or glass and then raised by 28% (the median by which the solid metals' calculated surface energies exceed their liquids' measured surface tensions), and were 0.76 J/m² too high on average, most of all on nitrides, SiC and diamond, and their differences were worse than predicting none (1.04 against 0.54 J/m²). The dipole is unchecked. Where two metals' barriers were calculated to differ by 0.65 eV or more, the measured difference was typically a third of that, so a ranking of metals is the calculation's, and may not hold in real contacts. The 25 electron barriers that were calculated at 0.6 eV or less, with 1.5 eV or more for holes, were 0.5 eV too low on average. About a fifth of the library was added after this comparison: most of its magnets, ordered alloys and semimetals, every crystal of over 24 atoms, and those with Pr, Nd or a noble gas. Eleven electron barriers with those metals, seven of them Cr's, were then 0.77 eV off, or 0.43 without Cr on BN, which was 2.2 eV too low. Three more were stopped unfinished.", "properties": {"electron barrier": {"bar": "missed, with an error in a change of substrate of 0.63 eV, against a bar of 0.40 and 1.31 for predicting no change", "least_change_taken_as_resolved": "0.65 eV"}, "hole barrier": {"bar": "missed, with an error in a change of substrate of 0.80 eV, against a bar of 0.40 and 1.71 for predicting no change", "least_change_taken_as_resolved": "0.8 eV"}}, "failed": {"a barrier's change between two metals on one substrate": "an error of 0.44 eV, against a bar of 0.40 and 0.38 for predicting no change", "work of separation": "an error in a change of 1.04 J/m², against a bar of 0.45 and 0.54 for predicting no change"}}, "warnings": ["Nothing tests how far the two crystals would react in time, or whether this interface could be grown. Other faces, endings or oxygen contents can give very different values."], "caution": "Some of these results are doubtful; see the notes after them.", "substrate": {"formula": "RbLaSe2", "space_group": "R-3m", "lattice_lengths_A": [4.443, 4.443, 23.658], "face": "(0001)", "cells_in_the_ending": 2, "outer_planes_before_relaxing": "Rb, Se₂ at 2.3 Å", "on_the_relaxed_bare_face": "each element's outermost atom lies at a depth of 0.0 Å for Rb, 2.0 Å for Se and 3.6 Å for La", "hse06_gap_eV": 2.87, "r2scan_rvv10_gap_without_spin_orbit_coupling_eV": 2.58, "spin_orbit_coupling_included": true, "bare_ionisation_energy_eV": 2.54, "bare_electron_affinity_eV": -0.33}, "film": {"formula": "TaC", "space_group": "Fm-3m", "lattice_lengths_A": [4.455, 4.455, 4.455], "face": "(100)", "cells_in_the_ending": 1, "outer_planes_before_relaxing": "TaC, TaC at 2.2 Å", "on_the_relaxed_bare_face": "each element's outermost atom lies at a depth of 0.0 Å for C and 0.2 Å for Ta", "note": "The lattice lengths are the unstrained crystal's, and the bare levels the strained film's.", "bare_work_function_eV": 3.64}, "fit": "10 cells of TaC(100) on 6 of RbLaSe₂(0001), with [001] along [1-210], in 102.6 Å² and 192 atoms; the film is strained by +3.6% and −0.3% in the plane and −0.2% along its normal", "values": {"electron_barrier_eV": 2.7, "hole_barrier_eV": 0.17, "work_of_separation_J_per_m2": 0.23, "shortest_distance_across_A": 3.33, "interface_dipole_eV": 1.26}, "standard_errors": {}, "definitions": {"electron_barrier_eV": "The substrate's conduction edge less the Fermi level.", "hole_barrier_eV": "The Fermi level less the substrate's valence edge.", "work_of_separation_J_per_m2": "The energy to part the interface into two relaxed slabs, with the film still strained.", "shortest_distance_across_A": "The shortest distance between an atom of the substrate and one of the film.", "interface_dipole_eV": "How far joining raises the film's levels against the substrate's, from where a common vacuum level puts them."}, "search": ["the learned potential PET-MAD, with D3's dispersion, relaxed 32 placings, and has a work of separation of 0.32 J/m² for this one", "RbLaSe₂(0001) is made neutral by a partly filled outer plane, and ends, before relaxing and in 2 cells of its face, in Rb, Se₂ at 2.3 Å", "TaC ends, before relaxing and in one cell of its face, in TaC, TaC at 2.2 Å"], "other_endings": [], "bonding": "shortest distance across 3.33 Å (C–Rb, the film's atom first); contacts within 1.17 times their covalent radii and 0.7 Å of both atoms' shortest: C–Rb 1.9 per nm² at 3.33–3.35 Å, Ta–Rb 2.9 per nm² at 3.46–3.81 Å", "structure": {"cell_A": [[-8.886, 0.0, 0.0], [-2.221, -11.543, 0.0], [0.0, 0.0, 51.2]], "symbols": "Rb Se Se La La Se Se Rb Rb Se Se La La Se Se Rb Rb Se Se La La Se Se Rb Rb Se Se La La Se Se Rb Rb Se Se La La Se Se Rb Rb Se Se La La Se Se Rb Rb Se Se La La Se Se Rb Rb Se Se La La Se Se Rb Rb Se Se La La Se Se Rb Ta C Ta C Ta C Ta C Ta C Ta C Ta C Ta C Ta C Ta C Ta C Ta C Ta C Ta C Ta C Ta C Ta C Ta C Ta C Ta C Ta C Ta C Ta C Ta C Ta C Ta C Ta C Ta C Ta C Ta C Ta C Ta C Ta C Ta C Ta C Ta C Ta C Ta C Ta C Ta C Ta C Ta C Ta C Ta C Ta C Ta C Ta C Ta C Ta C Ta C Ta C Ta C Ta C Ta C Ta C Ta C Ta C Ta C Ta C Ta C", "substrate_atoms": 72, "positions_from_the_learned_potential_A": [[-8.92, -7.72, 6.86], [-2.22, -8.98, 8.9], [-8.9, -5.13, 8.86], [-6.65, -6.4, 10.46], [-2.25, -6.43, 10.5], [-8.89, -7.7, 12.09], [-6.66, -3.85, 12.09], [-8.89, -5.13, 14.42], [-2.22, -8.98, 14.42], [-2.22, -6.41, 16.75], [-6.66, -6.41, 16.75], [-6.66, -3.85, 18.37], [-8.89, -7.7, 18.37], [-8.89, -5.13, 19.98], [-2.22, -8.98, 19.98], [-6.66, -6.41, 22.31], [-2.22, -6.41, 22.31], [-8.91, -7.7, 24.54], [-6.64, -3.83, 24.56], [-2.24, -8.99, 26.24], [-8.87, -5.12, 26.15], [-6.68, -6.43, 27.69], [-2.19, -6.4, 27.78], [-8.8, -7.68, 29.85], [-4.48, -0.02, 6.86], [-6.66, -1.28, 8.9], [-6.67, -8.98, 8.86], [-4.42, -10.25, 10.46], [-8.91, -10.27, 10.5], [-4.44, -0.0, 12.09], [-4.44, -7.7, 12.09], [-6.66, -8.98, 14.42], [-6.66, -1.28, 14.42], [-8.89, -10.26, 16.75], [-4.44, -10.26, 16.75], [-4.44, -7.7, 18.37], [-4.44, -0.0, 18.37], [-6.66, -8.98, 19.98], [-6.66, -1.28, 19.98], [-4.44, -10.26, 22.31], [-8.89, -10.26, 22.31], [-4.47, -0.02, 24.54], [-4.42, -7.68, 24.56], [-6.68, -1.3, 26.25], [-6.65, -8.97, 26.14], [-4.46, -10.26, 27.69], [-8.86, -10.25, 27.77], [-6.58, -11.5, 29.85], [-2.25, -3.87, 6.86], [-4.44, -5.13, 8.9], [-2.23, -1.29, 8.86], [-8.87, -2.55, 10.46], [-4.47, -2.58, 10.5], [-2.22, -3.85, 12.09], [-0.0, -0.0, 12.09], [-2.22, -1.28, 14.42], [-4.44, -5.13, 14.42], [-4.44, -2.57, 16.75], [-8.89, -2.57, 16.75], [-0.0, -0.0, 18.37], [-2.22, -3.85, 18.37], [-2.22, -1.28, 19.98], [-4.44, -5.13, 19.98], [-8.89, -2.57, 22.31], [-4.44, -2.57, 22.31], [-2.24, -3.86, 24.54], [-11.08, -11.53, 24.56], [-4.46, -5.14, 26.25], [-2.21, -1.27, 26.15], [-8.91, -2.58, 27.7], [-4.42, -2.55, 27.78], [-2.16, -3.82, 29.89], [-4.39, -3.87, 44.12], [-4.39, -6.18, 44.34], [-6.61, -3.88, 42.0], [-4.39, -3.88, 42.08], [-4.39, -3.88, 39.84], [-4.39, -1.57, 39.84], [-6.61, -3.91, 37.61], [-4.39, -3.86, 37.65], [-4.4, -3.88, 35.47], [-6.62, -3.88, 35.39], [-6.61, -3.87, 33.34], [-4.39, -3.87, 33.12], [-6.61, -10.8, 44.12], [-4.39, -1.57, 44.34], [-8.84, -10.8, 42.0], [-6.62, -10.8, 42.08], [-6.61, -10.8, 39.84], [-6.61, -8.49, 39.84], [-8.84, -10.81, 37.61], [-6.62, -10.79, 37.64], [-6.62, -10.81, 35.46], [-8.84, -10.8, 35.38], [-8.83, -10.81, 33.34], [-6.62, -10.8, 33.08], [-2.17, -1.56, 44.12], [-2.17, -3.87, 44.34], [-4.39, -1.57, 42.0], [-2.17, -1.57, 42.08], [-2.17, -1.57, 39.84], [-4.39, -10.8, 39.84], [-4.39, -1.53, 37.61], [-2.17, -1.58, 37.64], [-2.17, -1.55, 35.47], [-4.4, -1.57, 35.39], [-4.39, -1.58, 33.35], [-2.17, -1.57, 33.1], [-8.83, -3.87, 44.12], [-8.83, -6.18, 44.34], [-2.17, -3.88, 42.0], [-8.84, -3.88, 42.08], [-8.84, -3.88, 39.84], [-8.84, -1.57, 39.84], [-2.17, -3.92, 37.62], [-8.84, -3.85, 37.65], [-8.84, -3.87, 35.47], [-2.17, -3.87, 35.4], [-2.17, -3.87, 33.37], [-8.84, -3.87, 33.12], [-4.39, -8.49, 44.12], [-4.39, -10.8, 44.34], [-6.61, -8.49, 42.0], [-4.39, -8.49, 42.08], [-4.39, -8.49, 39.84], [-4.39, -6.18, 39.84], [-6.61, -8.5, 37.6], [-4.39, -8.49, 37.65], [-4.4, -8.49, 35.47], [-6.62, -8.5, 35.38], [-6.61, -8.48, 33.34], [-4.39, -8.49, 33.13], [-2.17, -10.8, 44.12], [-8.83, -1.57, 44.34], [-4.39, -10.8, 42.0], [-2.17, -10.8, 42.08], [-2.17, -10.8, 39.84], [-2.17, -8.49, 39.84], [-4.39, -10.8, 37.61], [-2.17, -10.8, 37.65], [-2.17, -10.8, 35.47], [-4.4, -10.8, 35.38], [-4.39, -10.8, 33.34], [-2.17, -10.8, 33.13], [-6.61, -1.56, 44.12], [-6.61, -3.87, 44.34], [-8.84, -1.57, 42.0], [-6.62, -1.57, 42.08], [-6.61, -1.57, 39.84], [-8.84, -10.8, 39.84], [-8.83, -1.54, 37.61], [-6.62, -1.58, 37.64], [-6.61, -1.57, 35.47], [-8.84, -1.57, 35.38], [-8.84, -1.57, 33.34], [-6.61, -1.57, 33.12], [-2.17, -6.18, 44.12], [-2.17, -8.49, 44.34], [-4.39, -6.18, 42.0], [-2.17, -6.18, 42.08], [-2.17, -6.18, 39.84], [-2.17, -3.88, 39.84], [-4.39, -6.16, 37.61], [-2.17, -6.2, 37.65], [-2.17, -6.19, 35.47], [-4.39, -6.18, 35.38], [-4.39, -6.18, 33.34], [-2.17, -6.18, 33.11], [-8.83, -8.49, 44.12], [-8.83, -10.8, 44.34], [-2.17, -8.49, 42.0], [-8.84, -8.49, 42.08], [-8.84, -8.49, 39.84], [-8.84, -6.18, 39.84], [-2.17, -8.5, 37.61], [-8.84, -8.48, 37.64], [-8.83, -8.49, 35.46], [-2.17, -8.5, 35.38], [-2.17, -8.49, 33.34], [-8.84, -8.49, 33.09], [-6.61, -6.18, 44.12], [-6.61, -8.49, 44.34], [-8.84, -6.18, 42.0], [-6.62, -6.18, 42.08], [-6.61, -6.18, 39.84], [-6.61, -3.88, 39.84], [-8.83, -6.14, 37.61], [-6.62, -6.2, 37.65], [-6.62, -6.19, 35.47], [-8.84, -6.18, 35.39], [-8.84, -6.16, 33.36], [-6.61, -6.18, 33.12]], "relaxed_positions_A": [[-8.92, -7.72, 6.86], [-2.22, -8.98, 8.9], [-8.9, -5.13, 8.86], [-6.65, -6.4, 10.46], [-2.25, -6.43, 10.5], [-8.89, -7.7, 12.09], [-6.66, -3.85, 12.09], [-8.89, -5.13, 14.42], [-2.22, -8.98, 14.42], [-2.22, -6.41, 16.75], [-6.66, -6.41, 16.75], [-6.66, -3.85, 18.37], [-8.89, -7.7, 18.37], [-8.89, -5.13, 19.98], [-2.22, -8.98, 19.98], [-6.66, -6.41, 22.31], [-2.22, -6.41, 22.31], [-8.9, -7.7, 24.63], [-6.64, -3.83, 24.64], [-2.24, -8.99, 26.28], [-8.87, -5.12, 26.22], [-6.67, -6.42, 27.83], [-2.21, -6.4, 27.87], [-8.86, -7.7, 29.87], [-4.48, -0.02, 6.86], [-6.66, -1.28, 8.9], [-6.67, -8.98, 8.86], [-4.42, -10.25, 10.46], [-8.91, -10.27, 10.5], [-4.44, 0.0, 12.09], [-4.44, -7.7, 12.09], [-6.66, -8.98, 14.42], [-6.66, -1.28, 14.42], [-8.89, -10.26, 16.75], [-4.44, -10.26, 16.75], [-4.44, -7.7, 18.37], [-4.44, 0.0, 18.37], [-6.66, -8.98, 19.98], [-6.66, -1.28, 19.98], [-4.44, -10.26, 22.31], [-8.89, -10.26, 22.31], [-4.46, -0.01, 24.63], [-4.42, -7.68, 24.63], [-6.68, -1.3, 26.29], [-6.64, -8.96, 26.22], [-4.45, -10.26, 27.83], [-8.87, -10.25, 27.87], [-6.63, -11.51, 29.87], [-2.25, -3.87, 6.86], [-4.44, -5.13, 8.9], [-2.23, -1.29, 8.86], [-8.87, -2.55, 10.46], [-4.47, -2.58, 10.5], [-2.22, -3.85, 12.09], [0.0, 0.0, 12.09], [-2.22, -1.28, 14.42], [-4.44, -5.13, 14.42], [-4.44, -2.57, 16.75], [-8.89, -2.57, 16.75], [0.0, 0.0, 18.37], [-2.22, -3.85, 18.37], [-2.22, -1.28, 19.98], [-4.44, -5.13, 19.98], [-8.89, -2.57, 22.31], [-4.44, -2.57, 22.31], [-2.24, -3.86, 24.63], [-11.08, -11.53, 24.64], [-4.46, -5.14, 26.29], [-2.2, -1.27, 26.22], [-8.9, -2.57, 27.84], [-4.42, -2.56, 27.87], [-2.19, -3.83, 29.88], [-4.4, -3.88, 44.13], [-4.4, -6.19, 44.34], [-6.62, -3.88, 42.01], [-4.4, -3.88, 42.08], [-4.4, -3.88, 39.84], [-4.4, -1.57, 39.84], [-6.62, -3.88, 37.58], [-4.4, -3.88, 37.64], [-4.41, -3.88, 35.42], [-6.62, -3.88, 35.37], [-6.62, -3.88, 33.3], [-4.4, -3.88, 33.13], [-6.62, -10.8, 44.13], [-4.4, -1.57, 44.34], [-8.85, -10.8, 42.01], [-6.63, -10.8, 42.08], [-6.62, -10.8, 39.84], [-6.62, -8.5, 39.84], [-8.85, -10.8, 37.58], [-6.62, -10.8, 37.63], [-6.62, -10.81, 35.41], [-8.84, -10.81, 35.37], [-8.85, -10.81, 33.31], [-6.62, -10.81, 33.13], [-2.18, -1.57, 44.13], [-2.18, -3.88, 44.34], [-4.4, -1.57, 42.01], [-2.18, -1.57, 42.08], [-2.18, -1.57, 39.84], [-4.4, -10.8, 39.84], [-4.4, -1.57, 37.59], [-2.18, -1.57, 37.63], [-2.18, -1.56, 35.42], [-4.4, -1.57, 35.38], [-4.4, -1.59, 33.32], [-2.18, -1.57, 33.12], [-8.84, -3.88, 44.13], [-8.84, -6.19, 44.34], [-2.18, -3.88, 42.01], [-8.85, -3.88, 42.08], [-8.84, -3.88, 39.84], [-8.84, -1.57, 39.84], [-2.18, -3.88, 37.59], [-8.84, -3.88, 37.64], [-8.84, -3.86, 35.42], [-2.18, -3.88, 35.39], [-2.18, -3.88, 33.34], [-8.85, -3.88, 33.13], [-4.4, -8.49, 44.13], [-4.4, -10.8, 44.34], [-6.62, -8.5, 42.01], [-4.4, -8.5, 42.08], [-4.4, -8.5, 39.84], [-4.4, -6.19, 39.84], [-6.62, -8.5, 37.58], [-4.4, -8.5, 37.63], [-4.4, -8.49, 35.42], [-6.62, -8.5, 35.37], [-6.62, -8.49, 33.31], [-4.4, -8.5, 33.14], [-2.18, -10.8, 44.13], [-8.84, -1.57, 44.34], [-4.4, -10.8, 42.01], [-2.18, -10.8, 42.08], [-2.18, -10.8, 39.84], [-2.18, -8.5, 39.84], [-4.4, -10.8, 37.58], [-2.18, -10.8, 37.63], [-2.18, -10.81, 35.42], [-4.4, -10.8, 35.37], [-4.4, -10.8, 33.31], [-2.18, -10.8, 33.14], [-6.62, -1.57, 44.13], [-6.62, -3.88, 44.34], [-8.85, -1.57, 42.01], [-6.63, -1.57, 42.08], [-6.62, -1.57, 39.84], [-8.84, -10.8, 39.84], [-8.84, -1.57, 37.58], [-6.62, -1.57, 37.63], [-6.63, -1.58, 35.42], [-8.85, -1.57, 35.37], [-8.84, -1.57, 33.3], [-6.62, -1.57, 33.13], [-2.18, -6.18, 44.13], [-2.18, -8.49, 44.34], [-4.4, -6.19, 42.01], [-2.18, -6.19, 42.08], [-2.18, -6.19, 39.84], [-2.18, -3.88, 39.84], [-4.4, -6.19, 37.58], [-2.18, -6.19, 37.64], [-2.18, -6.21, 35.42], [-4.4, -6.19, 35.37], [-4.4, -6.19, 33.3], [-2.18, -6.18, 33.13], [-8.84, -8.49, 44.13], [-8.84, -10.8, 44.34], [-2.18, -8.5, 42.01], [-8.85, -8.5, 42.08], [-8.84, -8.5, 39.84], [-8.84, -6.19, 39.84], [-2.18, -8.49, 37.58], [-8.84, -8.5, 37.63], [-8.85, -8.49, 35.41], [-2.18, -8.5, 35.37], [-2.18, -8.5, 33.31], [-8.85, -8.5, 33.12], [-6.62, -6.18, 44.13], [-6.62, -8.49, 44.34], [-8.85, -6.19, 42.01], [-6.63, -6.19, 42.08], [-6.62, -6.19, 39.84], [-6.62, -3.88, 39.84], [-8.84, -6.19, 37.59], [-6.62, -6.19, 37.63], [-6.62, -6.19, 35.42], [-8.85, -6.18, 35.38], [-8.85, -6.17, 33.33], [-6.63, -6.19, 33.13]], "largest_force_eV_per_A": 0.044}, "notes_on_the_results": {"known_limit": "Against measurements of liquid metals on crystals with a gap, this method's works of separation did worse than predicting no change. They are those of ideal, clean faces, and can be many times the measured ones, above all on diamond, SiC and nitrides. Our DFT code often warns that a k-mesh, which is shifted off Γ, lacks the crystal's symmetry. For 107 bulk crystals with that warning, the HSE06 gaps were within 0.1 eV of VASP's. Its effect on the slabs is untested. ", "warnings": ["RbLaSe₂'s bare levels, and so the dipole, are those of its partly filled plane, and may be far from a real surface's. So may the line-up, where the crystals hardly bond."]}, "run_times": ["structure search with the learned potential PET-MAD and D3 (192 atoms): 261 s on 16 vCPUs (AMD EPYC).", "r²SCAN+rVV10 potentials and edges of a bulk crystal in our DFT code (4 atoms): 5 s on 16 vCPUs (AMD EPYC).", "HSE06 band edges of a bulk crystal in our DFT code (4 atoms): 10 s on 16 vCPUs (AMD EPYC).", "r²SCAN+rVV10 relaxation of a slab in our DFT code, 3 runs (72 to 192 atoms): 121 to 1,079 s each on 16 vCPUs (AMD EPYC).", "r²SCAN+rVV10 single point of a slab in our DFT code (192 atoms): 425 s on 60 vCPUs (Intel Xeon).", "r²SCAN+rVV10 single point of a slab in our DFT code, 2 runs (72 to 120 atoms): 143 to 152 s each on 16 vCPUs (AMD EPYC, Intel Xeon)."]}